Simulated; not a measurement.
{"material": "Pm-3m LaPd₃(100) on R-3m AgInO₂(01-12)", "family": "metals on semiconductors and insulators", "design": {"substrate": "AgInO2", "film": "LaPd3", "fit": 1}, "method": "One abrupt interface between two stoichiometric slabs in vacuum, at 0 K, with the film strained to the substrate. Indices are on the axes of each space group's standard setting. Each crystal was relaxed beforehand in r²SCAN+rVV10 in VASP. The learned potential PET-MAD ranked its faces and endings, and with D3 chose the arrangement, and but for magnetic metals and some other magnets set the film's thinning and inner displacements and each slab's far face, which DFT holds as they are. r²SCAN+rVV10 in our DFT code (PAW, 480 eV, dipole correction) relaxed up to 6 Å on each side of the interface, and the same atoms of each slab alone, for up to three pairs of endings. The values are those of the pair with the highest work of separation less the cost of its two cuts, which is the potential's less what the bare slabs gain in DFT. Band edges are those of the unstrained bulk crystals in HSE06, plus any spin–orbit shift from r²SCAN in VASP, lined up by the atoms' potentials in each slab's middle, and followed to the interface along any field there.", "check_against_measurements": {"summary": "The barriers were compared with published measurements on 249 pairs, whatever face was measured and with a pair's two barriers related by its measured gap, and were 0.45 eV off for electrons and 0.53 for holes (root mean square), with the largest misses on wide gaps. Their differences between two substrates under one metal beat predicting none, though for electrons only narrowly without the gaps of over 5 eV, but those between two metals on one substrate didn't: they were 0.44 eV off against 0.38, though 70% of those measured at 0.2 eV or more had the right sign. The works were compared with those of 62 pairs, mostly from liquid drops on ceramics or glass and then raised by 28% (the median by which the solid metals' calculated surface energies exceed their liquids' measured surface tensions), and were 0.76 J/m² too high on average, most of all on nitrides, SiC and diamond, and their differences were worse than predicting none (1.04 against 0.54 J/m²). The dipole is unchecked. Where two metals' barriers were calculated to differ by 0.65 eV or more, the measured difference was typically a third of that, so a ranking of metals is the calculation's, and may not hold in real contacts. The 25 electron barriers that were calculated at 0.6 eV or less, with 1.5 eV or more for holes, were 0.5 eV too low on average. About a fifth of the library was added after this comparison: most of its magnets, ordered alloys and semimetals, every crystal of over 24 atoms, and those with Pr, Nd or a noble gas. Eleven electron barriers with those metals, seven of them Cr's, were then 0.77 eV off, or 0.43 without Cr on BN, which was 2.2 eV too low. Three more were stopped unfinished.", "properties": {"electron barrier": {"bar": "missed, with an error in a change of substrate of 0.63 eV, against a bar of 0.40 and 1.31 for predicting no change", "least_change_taken_as_resolved": "0.65 eV"}, "hole barrier": {"bar": "missed, with an error in a change of substrate of 0.80 eV, against a bar of 0.40 and 1.71 for predicting no change", "least_change_taken_as_resolved": "0.8 eV"}}, "failed": {"a barrier's change between two metals on one substrate": "an error of 0.44 eV, against a bar of 0.40 and 0.38 for predicting no change", "work of separation": "an error in a change of 1.04 J/m², against a bar of 0.45 and 0.54 for predicting no change"}}, "known_limit": "Against measurements of liquid metals on crystals with a gap, this method's works of separation did worse than predicting no change. They are those of ideal, clean faces, and can be many times the measured ones, above all on diamond, SiC and nitrides. Our DFT code often warns that a k-mesh, which is shifted off Γ, lacks the crystal's symmetry. For 107 bulk crystals with that warning, the HSE06 gaps were within 0.1 eV of VASP's. Its effect on the slabs is untested.", "warnings": ["Nothing tests how far the two crystals would react in time, or whether this interface could be grown. Other faces, endings or oxygen contents can give very different values."], "caution": "Some of these results are doubtful; see the notes after them.", "substrate": {"formula": "AgInO2", "space_group": "R-3m", "lattice_lengths_A": [3.275, 3.275, 18.912], "face": "(01-12)", "cells_in_the_ending": 1, "outer_planes_before_relaxing": "O, AgIn at 0.6 Å, O at 1.2 Å, O at 2.7 Å", "on_the_relaxed_bare_face": "each element's outermost atom lies at a depth of 0.0 Å for O, 0.6 Å for In and 0.7 Å for Ag", "hse06_gap_eV": 1.62, "r2scan_rvv10_gap_without_spin_orbit_coupling_eV": 0.7, "spin_orbit_coupling_included": true, "bare_ionisation_energy_eV": 6.28, "bare_electron_affinity_eV": 4.66}, "film": {"formula": "LaPd3", "space_group": "Pm-3m", "lattice_lengths_A": [4.184, 4.184, 4.184], "face": "(100)", "cells_in_the_ending": 1, "outer_planes_before_relaxing": "LaPd, Pd₂ at 2.1 Å", "on_the_relaxed_bare_face": "each element's outermost atom lies at a depth of 0.0 Å for La and 0.4 Å for Pd", "note": "The lattice lengths are the unstrained crystal's, and the bare levels the strained film's.", "bare_work_function_eV": 3.08}, "fit": "5 cells of LaPd₃(100) on 4 of AgInO₂(01-12), with [02-1] along [4-1-3-1], in 86.2 Å² and 204 atoms; the film is strained by −0.5% and −1.0% in the plane and +0.8% along its normal", "values": {"electron_barrier_eV": -0.39, "hole_barrier_eV": 2.01, "work_of_separation_J_per_m2": 1.8, "shortest_distance_across_A": 2.15, "interface_dipole_eV": -1.19}, "standard_errors": {"electron_barrier_eV": 0.39, "hole_barrier_eV": 0.39, "interface_dipole_eV": 0.39}, "definitions": {"electron_barrier_eV": "The substrate's conduction edge less the Fermi level.", "hole_barrier_eV": "The Fermi level less the substrate's valence edge.", "work_of_separation_J_per_m2": "The energy to part the interface into two relaxed slabs, with the film still strained.", "shortest_distance_across_A": "The shortest distance between an atom of the substrate and one of the film.", "interface_dipole_eV": "How far joining raises the film's levels against the substrate's, from where a common vacuum level puts them.", "standard_errors": "Rough allowances for tied endings, a field in a slab, charge in r²SCAN's bands or a semimetal's gap on the k-mesh. They aren't statistical, and leave out the method's own error."}, "search": ["the learned potential PET-MAD, with D3's dispersion, relaxed 32 placings of 2 pairs of endings, and has a work of separation of 1.97 J/m² for this one", "AgInO₂ ends, before relaxing and in one cell of its face, in O, AgIn at 0.6 Å, O at 1.2 Å, O at 2.7 Å", "LaPd₃ ends, before relaxing and in one cell of its face, in LaPd, Pd₂ at 2.1 Å"], "other_endings": ["in the same DFT with LaPd₃ ending in Pd₂, LaPd at 2.1 Å, which ranks 0.26 J/m² behind: electron barrier 0.26 eV, hole barrier 1.36 eV, dipole −0.11 eV and work of separation 1.51 J/m², with a bare work function of 4.82 eV for LaPd₃ and Pd–O nearest across (its joined cell's furthest atom, of Ag, moved 0.54 Å; less sure, for charge in r²SCAN's own bands)"], "bonding": "shortest distance across 2.15 Å (Pd–O, the film's atom first); contacts within 1.17 times their covalent radii and 0.7 Å of both atoms' shortest: Pd–O 2.3 per nm² at 2.15–2.17 Å, La–O 9.3 per nm² at 2.35–2.60 Å, Pd–Ag 2.3 per nm² at 2.68–2.81 Å, Pd–In 1.2 per nm² at 2.75 Å", "structure": {"cell_A": [[6.551, 6.582, 0.0], [-6.551, 6.582, 0.0], [0.0, 0.0, 50.4]], "symbols": "O Ag In O O Ag In O O Ag In O O Ag In O O Ag In O O Ag In O O Ag In O O Ag In O O Ag In O O Ag In O O Ag In O O Ag In O O Ag In O O Ag In O O Ag In O O Ag In O O Ag In O O Ag In O O Ag In O O Ag In O O Ag In O O Ag In O O Ag In O O Ag In O O Ag In O O Ag In O O Ag In O O Ag In O O Ag In O O Ag In O O Ag In O O Ag In O O Ag In O O Ag In O O Ag In O O Ag In O Pd Pd La Pd Pd Pd La Pd Pd Pd La Pd Pd Pd La Pd Pd Pd La Pd Pd Pd La Pd Pd Pd La Pd Pd Pd La Pd Pd Pd La Pd Pd Pd La Pd Pd Pd La Pd Pd Pd La Pd Pd Pd La Pd Pd Pd La Pd Pd Pd La Pd", "substrate_atoms": 144, "positions_from_the_learned_potential_A": [[-3.28, 8.63, 7.39], [-3.27, 6.66, 8.08], [-1.64, 9.75, 8.03], [3.28, 4.59, 8.49], [-1.64, 9.46, 10.16], [-1.64, 7.47, 10.74], [3.28, 4.2, 10.66], [4.91, 5.47, 11.28], [3.28, 3.68, 12.79], [-3.28, 8.27, 13.38], [4.91, 4.98, 13.38], [3.28, 6.29, 13.98], [-1.64, 11.08, 15.51], [-1.64, 9.09, 16.1], [3.28, 5.8, 16.1], [-1.64, 7.1, 16.7], [3.28, 5.31, 18.22], [3.28, 3.32, 18.82], [-1.64, 6.61, 18.82], [-3.28, 7.92, 19.41], [4.91, 6.12, 20.94], [-1.64, 10.72, 21.54], [-3.28, 7.43, 21.54], [-1.64, 8.73, 22.13], [-3.28, 6.94, 23.66], [3.28, 4.95, 24.25], [-1.64, 8.24, 24.25], [-3.28, 9.55, 24.85], [-1.6, 7.67, 26.42], [4.87, 5.82, 26.45], [-3.26, 9.01, 26.89], [-1.64, 10.4, 27.05], [-3.04, 8.98, 29.0], [-2.97, 6.94, 29.49], [-1.72, 10.76, 29.13], [2.81, 3.33, 31.5], [-0.0, 2.05, 7.39], [0.0, 0.08, 8.08], [1.64, 3.17, 8.03], [-0.0, 4.59, 8.49], [1.64, 2.88, 10.16], [-4.91, 7.47, 10.74], [0.0, 4.2, 10.66], [1.64, 5.47, 11.28], [0.0, 3.68, 12.79], [0.0, 1.69, 13.38], [1.64, 4.98, 13.38], [-0.0, 6.29, 13.98], [1.64, 4.49, 15.51], [1.64, 2.51, 16.1], [0.0, 5.8, 16.1], [-4.91, 7.1, 16.7], [0.0, 5.31, 18.22], [-0.0, 3.32, 18.82], [-4.91, 6.61, 18.82], [0.0, 1.33, 19.41], [1.64, 6.12, 20.94], [1.64, 4.14, 21.54], [0.0, 0.85, 21.54], [1.64, 2.15, 22.13], [0.0, 0.36, 23.66], [-0.0, 4.95, 24.25], [1.64, 1.66, 24.25], [0.0, 2.96, 24.85], [-4.99, 7.81, 26.42], [1.65, 5.8, 27.05], [-0.03, 2.62, 26.94], [1.61, 3.76, 27.58], [0.11, 1.81, 29.85], [6.08, 6.56, 28.82], [1.68, 3.21, 29.66], [0.32, 4.72, 30.23], [-0.0, 8.63, 7.39], [0.0, 6.66, 8.08], [1.64, 9.75, 8.03], [-0.0, 11.18, 8.49], [1.64, 9.46, 10.16], [1.64, 7.47, 10.74], [0.0, 10.78, 10.66], [-4.91, 5.47, 11.28], [-0.0, 10.26, 12.79], [-0.0, 8.27, 13.38], [-4.91, 4.98, 13.38], [-0.0, 12.87, 13.98], [1.64, 11.08, 15.51], [1.64, 9.09, 16.1], [-0.0, 12.38, 16.1], [1.64, 7.1, 16.7], [-0.0, 11.89, 18.22], [-0.0, 9.9, 18.82], [1.64, 6.61, 18.82], [0.0, 7.92, 19.41], [-4.91, 6.12, 20.94], [1.64, 10.72, 21.54], [-0.0, 7.43, 21.54], [1.64, 8.73, 22.13], [-0.0, 6.94, 23.66], [-0.0, 11.53, 24.25], [1.64, 8.24, 24.25], [-0.0, 9.55, 24.85], [1.69, 7.81, 26.49], [-4.92, 5.8, 26.91], [0.01, 9.05, 27.02], [1.71, 10.42, 27.6], [-0.15, 9.23, 29.24], [0.0, 7.08, 30.17], [1.59, 10.43, 29.74], [0.25, 11.43, 31.14], [3.27, 8.63, 7.39], [3.28, 6.66, 8.08], [-1.64, 3.17, 8.03], [-3.28, 4.59, 8.49], [-1.64, 2.88, 10.16], [4.92, 7.47, 10.74], [-3.28, 4.2, 10.66], [-1.64, 5.47, 11.28], [-3.28, 3.68, 12.79], [3.28, 8.27, 13.38], [-1.64, 4.98, 13.38], [-3.28, 6.29, 13.98], [-1.64, 4.49, 15.51], [-1.64, 2.51, 16.1], [-3.28, 5.8, 16.1], [4.91, 7.1, 16.7], [-3.28, 5.31, 18.22], [-3.28, 3.32, 18.82], [4.91, 6.61, 18.82], [3.28, 7.92, 19.41], [-1.64, 6.12, 20.94], [-1.64, 4.14, 21.54], [3.28, 7.43, 21.54], [-1.64, 2.15, 22.13], [3.28, 6.94, 23.66], [-3.28, 4.95, 24.25], [-1.64, 1.66, 24.25], [3.28, 9.55, 24.85], [4.9, 7.9, 26.43], [-1.59, 5.68, 27.16], [3.29, 9.18, 26.99], [-1.63, 3.64, 27.97], [2.95, 8.79, 30.05], [3.47, 6.44, 30.01], [-1.57, 3.43, 30.19], [-3.21, 5.03, 30.26], [0.53, 9.15, 43.01], [-2.1, 7.83, 43.01], [-1.44, 9.81, 41.07], [-0.13, 7.17, 40.97], [0.53, 9.15, 38.9], [-2.09, 7.83, 38.9], [-1.44, 9.82, 36.81], [-0.13, 7.17, 36.84], [0.51, 9.15, 34.78], [-2.12, 7.87, 34.75], [-1.48, 9.9, 32.28], [-0.19, 7.29, 32.91], [4.46, 7.83, 43.01], [1.83, 6.52, 43.01], [2.49, 8.49, 41.07], [3.8, 5.86, 40.97], [4.46, 7.83, 38.9], [1.84, 6.52, 38.9], [2.5, 8.48, 36.83], [3.8, 5.86, 36.83], [4.51, 7.81, 34.73], [1.85, 6.55, 34.74], [2.55, 8.49, 32.4], [3.84, 5.97, 32.81], [-0.78, 5.2, 43.01], [-3.41, 3.88, 43.01], [-2.75, 5.86, 41.07], [-1.44, 3.23, 40.97], [-0.78, 5.2, 38.9], [-3.4, 3.88, 38.9], [-2.75, 5.87, 36.82], [-1.43, 3.22, 36.84], [-0.79, 5.22, 34.76], [-3.37, 3.85, 34.79], [-2.76, 5.81, 32.49], [-1.42, 3.19, 32.9], [3.15, 3.88, 43.01], [0.52, 2.57, 43.01], [1.18, 4.54, 41.07], [-4.06, 8.49, 40.97], [3.15, 3.88, 38.9], [0.53, 2.57, 38.9], [1.19, 4.53, 36.81], [-4.06, 8.5, 36.83], [3.17, 3.91, 34.71], [0.52, 2.54, 34.74], [1.13, 4.69, 32.47], [-4.14, 8.35, 32.91], [-4.72, 6.52, 43.01], [-0.79, 11.78, 43.01], [-0.13, 0.59, 41.07], [1.18, 11.12, 40.97], [-4.71, 6.52, 38.9], [-0.78, 11.78, 38.9], [-0.13, 0.58, 36.8], [1.18, 11.13, 36.82], [-4.74, 6.51, 34.73], [-0.8, 11.78, 34.68], [-0.05, 0.53, 32.01], [1.3, 11.03, 32.99]], "relaxed_positions_A": [[-3.28, 8.63, 7.39], [-3.27, 6.66, 8.08], [-1.64, 9.75, 8.03], [3.28, 4.59, 8.49], [-1.64, 9.46, 10.16], [-1.64, 7.47, 10.74], [3.28, 4.2, 10.66], [4.91, 5.47, 11.28], [3.28, 3.68, 12.79], [-3.28, 8.27, 13.38], [4.91, 4.98, 13.38], [3.28, 6.29, 13.98], [-1.64, 11.08, 15.51], [-1.64, 9.09, 16.1], [3.28, 5.8, 16.1], [-1.64, 7.1, 16.7], [3.28, 5.31, 18.22], [3.28, 3.32, 18.82], [-1.64, 6.61, 18.82], [-3.28, 7.92, 19.41], [4.91, 6.12, 20.94], [-1.64, 10.72, 21.54], [-3.28, 7.43, 21.54], [-1.64, 8.73, 22.13], [-3.28, 6.94, 23.66], [3.28, 4.95, 24.25], [-1.64, 8.24, 24.25], [-3.28, 9.55, 24.85], [-1.6, 7.66, 26.41], [4.86, 5.79, 26.45], [-3.26, 9.01, 26.89], [-1.64, 10.4, 27.07], [-3.05, 8.94, 29.01], [-2.96, 6.9, 29.44], [-1.71, 10.72, 29.15], [2.8, 3.34, 31.52], [-0.0, 2.05, 7.39], [0.0, 0.08, 8.08], [1.64, 3.17, 8.03], [0.0, 4.59, 8.49], [1.64, 2.88, 10.16], [-4.91, 7.47, 10.74], [0.0, 4.2, 10.66], [1.64, 5.47, 11.28], [0.0, 3.68, 12.79], [0.0, 1.69, 13.38], [1.64, 4.98, 13.38], [0.0, 6.29, 13.98], [1.64, 4.49, 15.51], [1.64, 2.51, 16.1], [0.0, 5.8, 16.1], [-4.91, 7.1, 16.7], [0.0, 5.31, 18.22], [0.0, 3.32, 18.82], [-4.91, 6.61, 18.82], [0.0, 1.33, 19.41], [1.64, 6.12, 20.94], [1.64, 4.14, 21.54], [0.0, 0.85, 21.54], [1.64, 2.15, 22.13], [0.0, 0.36, 23.66], [0.0, 4.95, 24.25], [1.64, 1.66, 24.25], [0.0, 2.96, 24.85], [-4.97, 7.79, 26.4], [1.64, 5.78, 27.01], [-0.03, 2.59, 26.95], [1.61, 3.75, 27.58], [0.11, 1.79, 29.94], [6.09, 6.58, 28.79], [1.68, 3.2, 29.67], [0.3, 4.68, 30.26], [-0.0, 8.63, 7.39], [0.0, 6.66, 8.08], [1.64, 9.75, 8.03], [0.0, 11.18, 8.49], [1.64, 9.46, 10.16], [1.64, 7.47, 10.74], [0.0, 10.78, 10.66], [-4.91, 5.47, 11.28], [0.0, 10.26, 12.79], [0.0, 8.27, 13.38], [-4.91, 4.98, 13.38], [0.0, 12.87, 13.98], [1.64, 11.08, 15.51], [1.64, 9.09, 16.1], [0.0, 12.38, 16.1], [1.64, 7.1, 16.7], [0.0, 11.89, 18.22], [0.0, 9.9, 18.82], [1.64, 6.61, 18.82], [0.0, 7.92, 19.41], [-4.91, 6.12, 20.94], [1.64, 10.72, 21.54], [0.0, 7.43, 21.54], [1.64, 8.73, 22.13], [0.0, 6.94, 23.66], [0.0, 11.53, 24.25], [1.64, 8.24, 24.25], [0.0, 9.55, 24.85], [1.69, 7.8, 26.47], [-4.89, 5.79, 26.92], [0.02, 9.04, 27.02], [1.73, 10.41, 27.61], [-0.15, 9.23, 29.21], [-0.12, 7.15, 30.37], [1.59, 10.4, 29.75], [0.23, 11.4, 31.13], [3.27, 8.63, 7.39], [3.28, 6.66, 8.08], [-1.64, 3.17, 8.03], [-3.28, 4.59, 8.49], [-1.64, 2.88, 10.16], [4.92, 7.47, 10.74], [-3.28, 4.2, 10.66], [-1.64, 5.47, 11.28], [-3.28, 3.68, 12.79], [3.28, 8.27, 13.38], [-1.64, 4.98, 13.38], [-3.28, 6.29, 13.98], [-1.64, 4.49, 15.51], [-1.64, 2.51, 16.1], [-3.28, 5.8, 16.1], [4.91, 7.1, 16.7], [-3.28, 5.31, 18.22], [-3.28, 3.32, 18.82], [4.91, 6.61, 18.82], [3.28, 7.92, 19.41], [-1.64, 6.12, 20.94], [-1.64, 4.14, 21.54], [3.28, 7.43, 21.54], [-1.64, 2.15, 22.13], [3.28, 6.94, 23.66], [-3.28, 4.95, 24.25], [-1.64, 1.66, 24.25], [3.28, 9.55, 24.85], [4.9, 7.88, 26.41], [-1.58, 5.65, 27.16], [3.3, 9.15, 27.0], [-1.62, 3.61, 27.99], [2.97, 8.78, 30.12], [3.55, 6.35, 30.17], [-1.57, 3.41, 30.23], [-3.22, 5.01, 30.28], [0.52, 9.15, 43.05], [-2.1, 7.83, 43.05], [-1.44, 9.81, 41.1], [-0.14, 7.17, 41.01], [0.52, 9.15, 38.93], [-2.1, 7.83, 38.93], [-1.45, 9.82, 36.85], [-0.14, 7.18, 36.85], [0.52, 9.18, 34.83], [-2.16, 7.86, 34.8], [-1.52, 9.9, 32.33], [-0.19, 7.29, 33.04], [4.45, 7.83, 43.05], [1.83, 6.52, 43.05], [2.49, 8.49, 41.1], [3.79, 5.86, 41.01], [4.45, 7.83, 38.93], [1.83, 6.51, 38.93], [2.49, 8.49, 36.86], [3.79, 5.86, 36.84], [4.51, 7.81, 34.77], [1.84, 6.54, 34.79], [2.56, 8.47, 32.42], [3.84, 5.96, 32.93], [-0.79, 5.2, 43.05], [-3.41, 3.88, 43.05], [-2.75, 5.86, 41.1], [-1.45, 3.22, 41.01], [-0.79, 5.2, 38.93], [-3.41, 3.88, 38.93], [-2.76, 5.87, 36.85], [-1.44, 3.23, 36.85], [-0.8, 5.21, 34.8], [-3.4, 3.87, 34.79], [-2.76, 5.82, 32.48], [-1.43, 3.19, 32.97], [3.14, 3.88, 43.05], [0.52, 2.57, 43.05], [1.18, 4.54, 41.1], [-4.07, 8.49, 41.01], [3.14, 3.88, 38.93], [0.52, 2.57, 38.93], [1.18, 4.53, 36.85], [-4.07, 8.49, 36.86], [3.15, 3.89, 34.76], [0.51, 2.53, 34.77], [1.12, 4.68, 32.47], [-4.16, 8.36, 32.95], [-4.72, 6.51, 43.05], [-0.79, 11.78, 43.05], [-0.13, 0.59, 41.1], [1.17, 11.12, 41.01], [-4.72, 6.51, 38.93], [-0.79, 11.78, 38.93], [-0.14, 0.59, 36.84], [1.18, 11.13, 36.86], [-4.76, 6.5, 34.74], [-0.78, 11.78, 34.72], [-0.04, 0.48, 32.0], [1.28, 11.03, 32.99]], "largest_force_eV_per_A": 0.029}, "notes_on_the_results": {"warnings": ["The Fermi level has reached r²SCAN's own conduction band, whose carriers hold it back, so the barriers are less sure. The edges are read just behind the relaxed atoms.", "A negative barrier's size isn't reliable, since the edges were corrected after the charge had settled, and the k-mesh misses the band's extremum. It means that there is little or no barrier, and that the other is about the gap.", "The joined cell has rearranged, moving an atom of O in AgInO₂ by 1.8 Å, and another search could end elsewhere.", "The crystals have begun to react or mix, and the values include that. These atoms have lost at least half of their shortest bonds to their own crystal, and are bonded to the other: 2 O of AgInO₂ (from In to Pd), 1 Ag of AgInO₂ (from O to La) and 1 Ag of AgInO₂ (from O to Pd)."]}, "run_times": ["structure search with the learned potential PET-MAD and D3 (204 atoms): 525 s on 16 vCPUs (AMD EPYC).", "r²SCAN+rVV10 potentials and edges of a bulk crystal in our DFT code (4 atoms): 7 s on 16 vCPUs (Intel Xeon).", "HSE06 band edges of a bulk crystal in our DFT code (4 atoms): 6 s on 16 vCPUs (AMD EPYC).", "r²SCAN+rVV10 relaxation of a slab in our DFT code, 5 runs (60 to 204 atoms): 64 to 1,297 s each on 16 vCPUs (Intel Xeon).", "r²SCAN+rVV10 single point of a slab in our DFT code, 2 runs (204 atoms): 430 to 464 s each on 60 vCPUs (AMD EPYC, Intel Xeon).", "r²SCAN+rVV10 single point of a slab in our DFT code, 3 runs (60 to 144 atoms): 80 to 702 s each on 16 vCPUs (Intel Xeon)."]}